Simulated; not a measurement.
{"material": "P6₃/mmc NbSe₂(0001) on R-3m CuInO₂(01-12)", "family": "metals on semiconductors and insulators", "design": {"substrate": "CuInO2", "film": "NbSe2", "fit": 1}, "method": "One abrupt interface between two stoichiometric slabs in vacuum, at 0 K, with the film strained to the substrate. Indices are on the axes of each space group's standard setting. Each crystal was relaxed beforehand in r²SCAN+rVV10 in VASP. The learned potential PET-MAD ranked its faces and endings, and with D3 chose the arrangement, and but for magnetic metals and some other magnets set the film's thinning and inner displacements and each slab's far face, which DFT holds as they are. r²SCAN+rVV10 in our DFT code (PAW, 480 eV, dipole correction) relaxed up to 6 Å on each side of the interface, and the same atoms of each slab alone, for up to three pairs of endings. The values are those of the pair with the highest work of separation less the cost of its two cuts, which is the potential's less what the bare slabs gain in DFT. Band edges are those of the unstrained bulk crystals in HSE06, plus any spin–orbit shift from r²SCAN in VASP, lined up by the atoms' potentials in each slab's middle, and followed to the interface along any field there.", "check_against_measurements": {"summary": "The barriers were compared with published measurements on 249 pairs, whatever face was measured and with a pair's two barriers related by its measured gap, and were 0.45 eV off for electrons and 0.53 for holes (root mean square), with the largest misses on wide gaps. Their differences between two substrates under one metal beat predicting none, though for electrons only narrowly without the gaps of over 5 eV, but those between two metals on one substrate didn't: they were 0.44 eV off against 0.38, though 70% of those measured at 0.2 eV or more had the right sign. The works were compared with those of 62 pairs, mostly from liquid drops on ceramics or glass and then raised by 28% (the median by which the solid metals' calculated surface energies exceed their liquids' measured surface tensions), and were 0.76 J/m² too high on average, most of all on nitrides, SiC and diamond, and their differences were worse than predicting none (1.04 against 0.54 J/m²). The dipole is unchecked. Where two metals' barriers were calculated to differ by 0.65 eV or more, the measured difference was typically a third of that, so a ranking of metals is the calculation's, and may not hold in real contacts. The 25 electron barriers that were calculated at 0.6 eV or less, with 1.5 eV or more for holes, were 0.5 eV too low on average. About a fifth of the library was added after this comparison: most of its magnets, ordered alloys and semimetals, every crystal of over 24 atoms, and those with Pr, Nd or a noble gas. Eleven electron barriers with those metals, seven of them Cr's, were then 0.77 eV off, or 0.43 without Cr on BN, which was 2.2 eV too low. Three more were stopped unfinished.", "properties": {"electron barrier": {"bar": "missed, with an error in a change of substrate of 0.63 eV, against a bar of 0.40 and 1.31 for predicting no change", "least_change_taken_as_resolved": "0.65 eV"}, "hole barrier": {"bar": "missed, with an error in a change of substrate of 0.80 eV, against a bar of 0.40 and 1.71 for predicting no change", "least_change_taken_as_resolved": "0.8 eV"}}, "failed": {"a barrier's change between two metals on one substrate": "an error of 0.44 eV, against a bar of 0.40 and 0.38 for predicting no change", "work of separation": "an error in a change of 1.04 J/m², against a bar of 0.45 and 0.54 for predicting no change"}}, "known_limit": "Against measurements of liquid metals on crystals with a gap, this method's works of separation did worse than predicting no change. They are those of ideal, clean faces, and can be many times the measured ones, above all on diamond, SiC and nitrides. Our DFT code often warns that a k-mesh, which is shifted off Γ, lacks the crystal's symmetry. For 107 bulk crystals with that warning, the HSE06 gaps were within 0.1 eV of VASP's. Its effect on the slabs is untested.", "warnings": ["Nothing tests how far the two crystals would react in time, or whether this interface could be grown. Other faces, endings or oxygen contents can give very different values."], "substrate": {"formula": "CuInO2", "space_group": "R-3m", "lattice_lengths_A": [3.299, 3.299, 17.358], "face": "(01-12)", "cells_in_the_ending": 1, "outer_planes_before_relaxing": "O, CuIn at 0.6 Å, O at 1.1 Å, O at 2.7 Å", "on_the_relaxed_bare_face": "each element's outermost atom lies at a depth of 0.0 Å for O, 0.6 Å for Cu and 0.6 Å for In", "hse06_gap_eV": 1.69, "r2scan_rvv10_gap_without_spin_orbit_coupling_eV": 0.66, "spin_orbit_coupling_included": true, "bare_ionisation_energy_eV": 5.67, "bare_electron_affinity_eV": 3.98}, "film": {"formula": "NbSe2", "space_group": "P6_3/mmc", "lattice_lengths_A": [3.467, 3.467, 12.687], "face": "(0001)", "cells_in_the_ending": 1, "outer_planes_before_relaxing": "Se, Nb at 1.7 Å", "on_the_relaxed_bare_face": "each element's outermost atom lies at a depth of 0.0 Å for Se and 1.7 Å for Nb", "note": "The lattice lengths are the unstrained crystal's, and the bare levels the strained film's.", "bare_work_function_eV": 5.72}, "fit": "2 cells of NbSe₂(0001) on 1 of CuInO₂(01-12), with [11-20] along [2-1-10], in 20.1 Å² and 48 atoms; the film is strained by +1.5% and −4.8% in the plane and +1.4% along its normal", "values": {"electron_barrier_eV": 0.78, "hole_barrier_eV": 0.91, "work_of_separation_J_per_m2": 0.73, "shortest_distance_across_A": 2.85, "interface_dipole_eV": 0.95}, "standard_errors": {}, "definitions": {"electron_barrier_eV": "The substrate's conduction edge less the Fermi level.", "hole_barrier_eV": "The Fermi level less the substrate's valence edge.", "work_of_separation_J_per_m2": "The energy to part the interface into two relaxed slabs, with the film still strained.", "shortest_distance_across_A": "The shortest distance between an atom of the substrate and one of the film.", "interface_dipole_eV": "How far joining raises the film's levels against the substrate's, from where a common vacuum level puts them."}, "search": ["the learned potential PET-MAD, with D3's dispersion, relaxed 32 placings, and has a work of separation of 0.81 J/m² for this one", "CuInO₂ ends, before relaxing and in one cell of its face, in O, CuIn at 0.6 Å, O at 1.1 Å, O at 2.7 Å", "NbSe₂ ends, before relaxing and in one cell of its face, in Se, Nb at 1.7 Å"], "other_endings": [], "bonding": "shortest distance across 2.85 Å (Se–In, the film's atom first); contacts within 1.17 times their covalent radii and 0.7 Å of both atoms' shortest: Se–In 5.0 per nm² at 2.85 Å, Se–Cu 5.0 per nm² at 2.85 Å", "structure": {"cell_A": [[3.299, 0.0, 0.0], [0.0, 6.091, 0.0], [0.0, 0.0, 48.0]], "symbols": "O Cu In O O Cu In O O Cu In O O Cu In O O Cu In O O Cu In O O Cu In O O Cu In O O Cu In O Se Nb Se Se Nb Se Se Nb Se Se Nb Se", "substrate_atoms": 36, "positions_from_the_learned_potential_A": [[3.3, 0.64, 6.68], [0.0, 5.0, 7.28], [1.65, 1.77, 7.28], [0.0, 3.21, 7.71], [1.65, 1.6, 9.43], [1.65, 5.95, 9.99], [3.3, 2.92, 9.89], [1.65, 4.2, 10.49], [3.3, 2.47, 12.04], [3.3, 0.73, 12.61], [1.65, 3.78, 12.61], [3.3, 5.08, 13.19], [1.65, 3.36, 14.76], [1.65, 1.62, 15.33], [3.3, 4.67, 15.33], [1.65, 5.98, 15.9], [3.3, 4.26, 17.47], [3.3, 2.52, 18.04], [1.65, 5.56, 18.04], [3.3, 0.78, 18.62], [1.65, 5.15, 20.18], [1.65, 3.41, 20.76], [3.3, 0.37, 20.76], [1.65, 1.67, 21.33], [3.3, 6.04, 22.9], [3.3, 4.3, 23.47], [1.65, 1.26, 23.47], [0.0, 2.57, 24.04], [1.65, 0.82, 25.59], [1.65, 5.17, 26.13], [3.3, 2.13, 26.19], [1.65, 3.43, 26.66], [0.0, 1.79, 28.34], [0.01, 0.03, 28.78], [1.65, 3.17, 28.86], [0.0, 4.37, 29.16], [1.64, 1.0, 41.32], [1.64, 5.09, 39.63], [1.64, 1.0, 37.96], [3.3, 6.08, 35.03], [1.65, 5.12, 33.31], [3.3, 0.03, 31.62], [3.29, 4.04, 41.32], [3.29, 2.04, 39.63], [3.29, 4.04, 37.96], [1.65, 3.07, 34.99], [3.3, 1.95, 33.36], [1.65, 3.03, 31.71]], "relaxed_positions_A": [[3.3, 0.64, 6.68], [0.0, 5.0, 7.28], [1.65, 1.77, 7.28], [0.0, 3.21, 7.71], [1.65, 1.6, 9.43], [1.65, 5.95, 9.99], [3.3, 2.92, 9.89], [1.65, 4.2, 10.49], [3.3, 2.47, 12.04], [3.3, 0.73, 12.61], [1.65, 3.78, 12.61], [3.3, 5.08, 13.19], [1.65, 3.36, 14.76], [1.65, 1.62, 15.33], [3.3, 4.67, 15.33], [1.65, 5.98, 15.9], [3.3, 4.26, 17.47], [3.3, 2.52, 18.04], [1.65, 5.56, 18.04], [3.3, 0.78, 18.62], [1.65, 5.15, 20.18], [1.65, 3.41, 20.76], [3.3, 0.37, 20.76], [1.65, 1.67, 21.33], [3.3, 6.04, 22.9], [3.3, 4.3, 23.47], [1.65, 1.26, 23.47], [0.0, 2.57, 24.04], [1.65, 0.84, 25.6], [1.65, 5.18, 26.13], [3.3, 2.15, 26.19], [1.65, 3.45, 26.67], [-0.0, 1.8, 28.35], [-0.0, 0.03, 28.77], [1.65, 3.17, 28.86], [-0.0, 4.39, 29.18], [1.65, 1.1, 41.4], [1.65, 5.19, 39.71], [1.65, 1.1, 38.04], [3.3, 6.07, 35.05], [1.65, 5.12, 33.33], [3.3, 0.01, 31.62], [3.3, 4.14, 41.4], [3.3, 2.14, 39.71], [3.3, 4.14, 38.04], [1.65, 3.06, 34.98], [3.3, 1.92, 33.36], [1.65, 3.02, 31.7]], "largest_force_eV_per_A": 0.026}, "run_times": ["structure search with the learned potential PET-MAD and D3 (48 atoms): 61 s on 16 vCPUs (Intel Xeon).", "r²SCAN+rVV10 potentials and edges of a bulk crystal in our DFT code (4 atoms): 5 s on 16 vCPUs (AMD EPYC).", "HSE06 band edges of a bulk crystal in our DFT code (4 atoms): 9 s on 16 vCPUs (AMD EPYC).", "r²SCAN+rVV10 relaxation of a slab in our DFT code, 3 runs (12 to 48 atoms): 11 to 282 s each on 16 vCPUs (AMD EPYC, Intel Xeon).", "r²SCAN+rVV10 single point of a slab in our DFT code, 3 runs (12 to 48 atoms): 11 to 106 s each on 16 vCPUs (AMD EPYC, Intel Xeon)."]}